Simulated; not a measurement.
{"film": "amorphous In–Ga–Zn oxide (In:Ga:Zn = 2:1:1)", "defect": "two H in an oxygen vacancy", "series": "Pairs of H in oxygen vacancies in amorphous In–Ga–Zn oxide (In:Ga:Zn = 2:1:1), from site to site", "method": "Plane-wave PAW DFT in our DFT code, at the one k-point (¼, ¼, ¼) and at the film's own fixed lattice. r²SCAN found the structures, with the middle of a smooth cutoff at 330 eV in the searches and then at 540 eV. HSE06, DD-PBE0 and HISS are single points at those structures, at 510 eV. DD-PBE0 has 1/ε∞ = 0.267 of exact exchange, by the film's calculated ε∞, and HISS is a double range-separated hybrid. An even number of electrons was relaxed without spin, and then tested for a lower magnetic state in r²SCAN, but in the hybrids only at saddles with a narrow gap. \"HSE06, relaxed\" is no single point, but has each structure converged again in HSE06. At each charge DFT relaxed starting structures about the site, and for a full shell that stayed there a learned potential proposed more. The lowest form at the site was taken, which needn't be the lowest in the cell. Where hops were searched, it then settled, step by step, into any lower minimum that it reaches with its electrons kept, either over less than 0.2 eV or, if that minimum is no hop away, by a way no higher than its lowest hop. Values are for the settled form unless they say otherwise. At charge 0 only forms with both H on metals were searched, and others may lie lower. At +2, which was searched less widely, the pair is H₂, or one H on metal with a hydroxyl near it. A hop moves an O or H by over 1.5 Å to another site, or changes what an H is bonded to. It keeps any trapped electrons at every minimum and saddle on its way, and in r²SCAN has a barrier back of at least 0.15 eV. Its barrier is r²SCAN's highest saddle over the start, with no zero-point energy or correction for images. Where it has several, those within 0.1 eV of that one were tested too, and some lower ones, as where its prefactor is large. Its rate adds the waiting time over any of them that lengthens the wait by a quarter or more in some method. An untested one may still be the slowest. A rate is along that one way, and counts no time in any minimum but the start. A hop's end may fall further. A single hop may be undone, so these aren't the activation energies of diffusion. Climbing-image nudged elastic bands (NEBs) ran towards the likeliest neighbouring minima. A saddle was sought at each hump, and any that converged was relaxed down both sides, until saddles, or NEBs with no hump, joined the two ends, or a few rounds had run. The lowest hops found are given, with each sort of end in turn. Rates are from harmonic transition-state theory with quantum modes and no thermal expansion, times Skodje and Truhlar's tunnelling factor for a parabolic barrier. A prefactor is one saddle's rate divided by exp(−barrier/kT), so it includes the zero-point energy, which the barrier leaves out. Every method's rate has r²SCAN's prefactor, in which any other mode within 15 cm⁻¹ of zero counts as 15. The modes are the whole cell's, at the lower cutoff. Structures and charges are r²SCAN's. In, Ga and Zn count as bonded to O within 2.65, 2.35 and 2.5 Å, and to H within 2.45, 2.2 and 2.25. A bond to O is broken or made if it passes that by 0.15 Å on both sides. Coordinates are in Å from the O, the vacant site, the H or the middle of two H.", "film's_making": "The film is modelled by 8 cubic, periodic and stoichiometric cells of 171 atoms, with no surface and no hydrogen of their own. A learned potential cooled each from a melt, at 10 K/ps from 1,900 to 700 K, at no pressure. r²SCAN relaxed the cells to zero pressure, though a cube keeps a shear stress of about 1 GPa, and aged them: it put a vacancy (neutral, and +2) or a proton at each O, or a hydride beside each metal atom, relaxed, undid that and relaxed again, and kept any form that was over 0.04 eV lower with no O–O or metal–metal bond. A wider search can still find lower ones. A sputtered or ALD film isn't made so, and its structure may differ.", "known_errors": "At 34 sites r²SCAN's search was repeated with twice the effort and another seed. Of their 50 lowest barriers, 37 stayed within 0.05 eV. The rest moved by a median of 24%, and three several-fold, mostly as the defect began in another form. At the full cutoff and with opposite finite differences, 12 hops' r²SCAN prefactors moved by 0.08 of a decade (root mean square; 20%), but the harmonic approximation itself wasn't tested. Converged again in cells eight times as large, in r²SCAN at the lower cutoff, 61 barriers moved by 0.10 eV (root mean square; 12% of their mean), and most where the defect rearranges the film widely. Nine more had saddles whose filled level lay over r²SCAN's conduction edge or within 0.3 eV of it, and at least four of those ionised. Even with their electrons kept at the defect, the nine fell by 25% on average (17% in HSE06 at those structures), and two by over 75%. At the same structures, 31 r²SCAN barriers differed in VASP by 0.05 eV (root mean square; 6%). Against the RPA at the same structures, 36 barriers of defects with H were on average 12% lower in r²SCAN, and 7 to 8% in HSE06 and DD-PBE0, while HISS's scattered by 12%. For 24 of bare vacancies, the root mean square difference was 5% in HSE06 and DD-PBE0, 10% in r²SCAN and 14% in HISS.", "lab_check": "We found no measured barrier or rate that is known to be this defect's, so these values are unchecked. Models of films' anneals and transistors' drift that were built on like calculations have missed their tests against measurements.", "cell": {"atoms": "In36 Ga18 Zn18 O99", "side_Å": 13.07, "film's_density_g/cm³": 6.1}, "site": "cell 1, site 106 (In4), an O that was chosen at random, apart from its cell's others", "charges": [{"charge": "0", "start": {"vacant_O_site_in_the_perfect_film": {"its_metals_(and_how_many_O_each_has)": "In at 2.10 Å (5 O), In at 2.17 Å (6 O), In at 2.19 Å (6 O), In at 2.38 Å (5 O)", "Bader_charge_e": -1.3, "electron's_potential_energy_over_the_mean_at_O_eV": -0.39}, "hydrogen_is": "two H on metals", "hydrogen": [{"nearest_O_Å": 2.392, "its_metals": "In at 1.79 Å (4 O), In at 2.02 Å (5 O)", "other_H_Å": 2.816, "Bader_charge_e": -0.38}, {"nearest_O_Å": 2.943, "its_metals": "In at 1.85 Å (4 O), In at 2.09 Å (5 O)", "other_H_Å": 2.816, "Bader_charge_e": -0.45}]}, "search": "61 relaxations at neighbouring places, 34 NEBs and 50 saddles", "hops": [{"hop": "H moves among the metals", "saddles_on_the_way": 1, "H_moves_Å": [2.29, 0.12], "film's_change": {"furthest_move": "O by 1.14 Å", "move_over_0.5_Å": "1 O and 1 Zn", "bonds_broken": "1 Zn–O", "bonds_made": "1 In–O"}, "saddle": {"its_unstable_mode_moves_most": "O", "hydrogen": [{"nearest_O_Å": 2.276, "its_metals": "In at 1.71 Å (4 O)", "other_H_Å": 2.487, "Bader_charge_e": -0.29}, {"nearest_O_Å": 2.954, "its_metals": "In at 1.85 Å (4 O), In at 2.02 Å (5 O)", "other_H_Å": 2.487, "Bader_charge_e": -0.45}], "moving_O's_metals": "In at 2.05 Å (4 O), In at 2.09 Å (5 O), In at 2.62 Å (6 O)", "atoms_within_3.5_Å_of_the_moving_O_xyz": "O 0.00 0.00 0.00; In 0.38 1.77 0.96; In 0.49 0.40 -1.99; Zn 2.01 -1.37 0.88; In -2.26 0.14 1.33; O -0.57 0.45 2.68; O 0.79 2.51 -1.31; O 0.79 -1.84 -2.32; O -1.80 -1.87 1.88; Ga -0.37 -1.48 2.96; O -3.40 -0.55 -0.29; O 1.39 -1.76 2.64; O 2.42 2.32 0.96", "imaginary_wavenumber_cm⁻¹": 115}, "end": {"hydrogen_is": "two H on metals", "hydrogen": [{"nearest_O_Å": 2.346, "its_metals": "In at 1.73 Å (4 O), In at 2.38 Å (5 O)", "other_H_Å": 2.57, "Bader_charge_e": -0.33}, {"nearest_O_Å": 2.97, "its_metals": "In at 1.86 Å (4 O), In at 2.03 Å (5 O)", "other_H_Å": 2.57, "Bader_charge_e": -0.45}]}, "end_over_the_start_eV": {"r²SCAN": 0.14, "HSE06": 0.13, "DD-PBE0": 0.13, "HISS": 0.12, "HSE06, relaxed": 0.14}, "barrier_eV": {"r²SCAN": 0.29, "HSE06": 0.3, "DD-PBE0": 0.31, "HISS": 0.35, "HSE06, relaxed": 0.3}, "barrier's_range_across_methods": {"eV": 0.06, "percent_of_their_mean": 18}, "zero-point_change_eV": -0.03, "rates": {"100 °C": {"prefactor_THz": 17.0, "log10_of_the_rate_per_second": {"r²SCAN": 9.3, "HSE06": 9.2, "DD-PBE0": 9.1, "HISS": 8.5, "HSE06, relaxed": 9.1}, "range_in_decades": 0.8, "H's_rate_over_D's": 1.0}, "250 °C": {"prefactor_THz": 16.0, "log10_of_the_rate_per_second": {"r²SCAN": 10.4, "HSE06": 10.3, "DD-PBE0": 10.2, "HISS": 9.8, "HSE06, relaxed": 10.3}, "range_in_decades": 0.5, "H's_rate_over_D's": 1.0}, "400 °C": {"prefactor_THz": 16.0, "log10_of_the_rate_per_second": {"r²SCAN": 11.0, "HSE06": 10.9, "DD-PBE0": 10.9, "HISS": 10.6, "HSE06, relaxed": 10.9}, "range_in_decades": 0.4, "H's_rate_over_D's": 1.0}}}, {"hop": "from two H on metals to one H on metal and a hydroxyl", "saddles_on_the_way": 1, "H_moves_Å": [2.65, 0.05], "film's_change": {"furthest_move": "In by 0.34 Å"}, "saddle": {"its_unstable_mode_moves_most": "H", "hydrogen": [{"nearest_O_Å": 1.562, "its_metals": "In at 1.79 Å (4 O)", "other_H_Å": 2.829, "Bader_charge_e": -0.03}, {"nearest_O_Å": 2.941, "its_metals": "In at 1.85 Å (4 O), In at 2.06 Å (5 O)", "other_H_Å": 2.829, "Bader_charge_e": -0.45}], "atoms_within_3.5_Å_of_the_moving_H_xyz": "H 0.00 0.00 0.00; O -0.56 0.44 1.39; In 0.84 -1.22 -1.01; Zn -2.42 0.03 1.18; In 0.24 -1.25 2.47; O 2.07 -0.28 1.91; H -1.27 1.42 -2.09; O -0.10 -2.68 0.91; In 2.65 1.05 0.37; O 1.34 2.51 0.93; O -2.86 -0.93 -0.45; O 2.92 -0.66 -0.88; In -0.04 2.11 2.45; In -1.82 -2.87 -0.36; O 1.31 -0.52 -3.16", "imaginary_wavenumber_cm⁻¹": 570}, "end": {"hydrogen_is": "one H on metal and a hydroxyl", "hydrogen": [{"nearest_O_Å": 0.973, "next_O_Å": 2.4, "between_those_O_Å": 2.76, "nearest_O's_metals": "Zn at 1.99 Å (4 O), In at 2.11 Å (5 O), In at 2.29 Å (6 O)", "other_H_Å": 2.983, "Bader_charge_e": 0.55}, {"nearest_O_Å": 2.936, "its_metals": "In at 1.85 Å (4 O), In at 2.09 Å (5 O)", "other_H_Å": 2.983, "Bader_charge_e": -0.46}], "trapped_electrons": {"of_the_highest_filled_level": "In with 3 O has 28% (and gains 0.93 e), In with 5 O has 5% (and gains 0.19 e)", "closest_of_those_metals": "In–In at 2.96 Å, against 3.12 in the perfect film"}}, "end_over_the_start_eV": {"r²SCAN": -0.52, "HSE06": -0.57, "DD-PBE0": -0.55, "HISS": -0.42, "HSE06, relaxed": -0.58}, "barrier_eV": {"r²SCAN": 0.31, "HSE06": 0.32, "DD-PBE0": 0.34, "HISS": 0.46, "HSE06, relaxed": 0.32}, "barrier's_range_across_methods": {"eV": 0.15, "percent_of_their_mean": 42}, "zero-point_change_eV": -0.06, "rates": {"100 °C": {"prefactor_THz": 27.0, "log10_of_the_rate_per_second": {"r²SCAN": 9.3, "HSE06": 9.1, "DD-PBE0": 8.8, "HISS": 7.3, "HSE06, relaxed": 9.1}, "range_in_decades": 2.0, "H's_rate_over_D's": 1.9}, "250 °C": {"prefactor_THz": 17.0, "log10_of_the_rate_per_second": {"r²SCAN": 10.3, "HSE06": 10.1, "DD-PBE0": 9.9, "HISS": 8.8, "HSE06, relaxed": 10.1}, "range_in_decades": 1.4, "H's_rate_over_D's": 1.6}, "400 °C": {"prefactor_THz": 14.0, "log10_of_the_rate_per_second": {"r²SCAN": 10.8, "HSE06": 10.7, "DD-PBE0": 10.6, "HISS": 9.7, "HSE06, relaxed": 10.7}, "range_in_decades": 1.1, "H's_rate_over_D's": 1.5}}}, {"hop": "from two H on metals to H₂", "saddles_on_the_way": 1, "H_moves_Å": [1.6, 2.42], "film's_change": {"furthest_move": "In by 1.13 Å", "move_over_0.5_Å": "2 In and 1 O", "bonds_broken": "2 In–O", "bonds_made": "1 In–O and 1 Zn–O"}, "saddle": {"its_unstable_mode_moves_most": "H", "hydrogen": [{"nearest_O_Å": 2.616, "its_metals": "In at 1.95 Å (4 O)", "other_H_Å": 0.954, "Bader_charge_e": -0.22}, {"nearest_O_Å": 2.828, "its_metals": "In at 2.17 Å (4 O)", "other_H_Å": 0.954, "Bader_charge_e": -0.08}], "atoms_within_3.5_Å_of_the_moving_H_xyz": "H 0.00 0.00 0.00; H 0.41 -0.74 0.44; In -0.19 2.05 -0.69; In -2.65 -0.29 -0.69; O 1.82 -1.29 -1.74; In 1.53 -2.21 1.06; O -0.08 -0.42 2.99; O -2.35 -1.75 1.05; O -1.88 -1.74 -2.03; In 0.92 -0.08 -3.13; Zn -1.91 -0.79 2.69; O -1.14 3.10 0.91", "imaginary_wavenumber_cm⁻¹": 124}, "end": {"hydrogen_is": "H₂", "hydrogen": [{"nearest_O_Å": 2.129, "its_metals": "In at 2.45 Å (4 O)", "other_H_Å": 0.763, "Bader_charge_e": 0.0}, {"nearest_O_Å": 2.244, "its_metals": "In at 2.42 Å (4 O)", "other_H_Å": 0.763, "Bader_charge_e": -0.02}], "trapped_electrons": {"of_the_highest_filled_level": "In with 4 O has 20% (and gains 0.63 e), In with 4 O has 17% (and gains 0.55 e)", "closest_of_those_metals": "In–In at 2.92 Å, against 3.65 in the perfect film"}}, "end_over_the_start_eV": {"r²SCAN": 0.26, "HSE06": 0.38, "DD-PBE0": 0.41, "HISS": 0.65, "HSE06, relaxed": 0.36}, "barrier_eV": {"r²SCAN": 0.92, "HSE06": 1.09, "DD-PBE0": 1.15, "HISS": 1.39, "HSE06, relaxed": 1.08}, "barrier's_range_across_methods": {"eV": 0.47, "percent_of_their_mean": 42}, "zero-point_change_eV": -0.07, "rates": {"100 °C": {"prefactor_THz": 21.0, "log10_of_the_rate_per_second": {"r²SCAN": 0.9, "HSE06": -1.3, "DD-PBE0": -2.2, "HISS": -5.5, "HSE06, relaxed": -1.3}, "range_in_decades": 6.4, "H's_rate_over_D's": 1.4}, "250 °C": {"prefactor_THz": 14.0, "log10_of_the_rate_per_second": {"r²SCAN": 4.3, "HSE06": 2.7, "DD-PBE0": 2.1, "HISS": -0.3, "HSE06, relaxed": 2.7}, "range_in_decades": 4.6, "H's_rate_over_D's": 1.2}, "400 °C": {"prefactor_THz": 11.0, "log10_of_the_rate_per_second": {"r²SCAN": 6.2, "HSE06": 4.9, "DD-PBE0": 4.5, "HISS": 2.6, "HSE06, relaxed": 4.9}, "range_in_decades": 3.5, "H's_rate_over_D's": 1.1}}}]}], "note_on_the_runs": "A run of rough relaxations has up to four, with the time of all and the steps of the longest.", "run_times": ["rough r²SCAN relaxations of a search, in our DFT code, 16 runs (172 atoms): 302 to 820 s each on 8 vCPUs (AMD EPYC).", "rough r²SCAN bands, with their saddles and descents, in our DFT code, 34 runs (172 atoms): 123 to 2,472 s each on 8 vCPUs (AMD EPYC).", "r²SCAN saddle search and single point, in our DFT code, 3 runs (172 atoms): 255 to 380 s each on 8 vCPUs (AMD EPYC).", "single points in HSE06, DD-PBE0, HISS, with the search for lower states, in our DFT code, 6 runs (172 atoms): 42 to 100 s each on one H200.", "HSE06 saddle search and single point, in our DFT code, 3 runs (172 atoms): 29 to 41 s each on one H200.", "r²SCAN relaxation and single point, in our DFT code, 3 runs (172 atoms): 218 to 414 s each on 8 vCPUs (AMD EPYC).", "HSE06 relaxation and single point, in our DFT code, 3 runs (172 atoms): 24 to 33 s each on one H200.", "the whole cell's rough r²SCAN force constants, by finite differences, in our DFT code, 4 runs (172 atoms): 176 to 225 s each on one H200."]}